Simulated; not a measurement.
{"title": "Diffusion of Cd through ε-TaN, as an interstitial", "series": ["Cd in conducting nitrides, between the sites", "Guests in ε-TaN, between the sites"], "method": "Plane-wave PAW DFT in our DFT code, in a neutral periodic cell of the ideal crystal, of fixed size, at 0 K, with no zero-point energy or spin–orbit coupling. The learned potential PET-OMat-S 1.0 proposed starting structures, and gives none of the values. r²SCAN relaxed them with quicker settings: a 2×2×2 k-mesh, a smearing of 0.2 eV, coarser grids, larger cores for a host's late metals, and plane waves that fade out around 390 eV. r²SCAN's energies are single points at those structures, on a 5×4×4 mesh (interpolated from a coarser one) with that cutoff at 510 eV and a search for lower electronic and magnetic states, and are extrapolated from a smearing of 0.1 eV to none. PBEsol, RPBE and optB86b-vdW gave single points on the coarse mesh, with spin only where r²SCAN has moments and with those structures stretched to each one's own lattice, and take r²SCAN's correction for the mesh. Tantalum has 13 valence electrons.", "search": "The potential found 17 forms and tried 87 paths between them. r²SCAN then made 30 relaxations, screened the saddles that could matter by single points, and made 27 climbing-image elastic bands, from bent starts. No saddle's vibrations were calculated. The search lets the guest push out a host atom that stays near, but adds no other defect to the ideal crystal. This is diffusion through the perfect lattice, while in a real film grain boundaries are often much faster.", "definitions": "The migration barrier is the highest saddle of the lowest path found on which the guest can travel without end, over the defect's lowest form. The highest saddle over the guest's own element is the solution energy plus the barrier. The guest comes from hexagonal close-packed Cd. A relaxation volume is by how much the defect would swell the crystal at a fixed shape (which the bulk modulus also assumes), and directions are on the conventional cell's three axes.", "known_errors": "Interstitials' barriers in compounds haven't been checked against measurements. In tests, a final mesh 1.6 times as dense moved 9 barriers by 0.01 eV on average (0.4% of their size, and 0.03 eV at most), and 21 vacancies' formation energies by 0.03 eV on average (1.4% of their size, and 0.13 eV at most). Cells of twice the size moved 14 barriers by 0.09 eV on average (3.0% of their size, and 0.39 eV at most), and 12 vacancies' formation energies by 0.07 eV on average (2.3% of their size, and 0.29 eV at most). VASP in our DFT code's place moved 7 barriers by 0.01 eV on average (0.3% of their size, and 0.02 eV at most), and 4 vacancies' formation energies by 0.01 eV on average (0.3% of their size, and 0.02 eV at most). The search can miss a lower path or form. Of 53 routes that a test searched again, twice as hard and with other potentials, 4 ended with a saddle or a resting form over 0.1 eV lower, and 2 with one that much higher, by up to 23% of the barrier. ", "host": {"name": "ε-TaN", "structure": "the hexagonal ε phase", "space_group": "P-62m (189)", "r²SCAN lattice constants, Å": [5.201, 5.201, 2.909], "r²SCAN bulk modulus, GPa": 324, "supercell": "270 sites, at least 14.55 Å from their images", "formation energy, eV per atom": {"r²SCAN": -1.35, "PBEsol": -1.34, "RPBE": -0.98, "optB86b-vdW": -1.34}, "r²SCAN mean Bader charges, e": {"Ta": 1.72, "N": -1.72}, "r²SCAN chemical potentials, in eV from the pure elements'": {"Ta-rich": {"Ta": 0.0, "N": -2.7}, "N-rich": {"Ta": -2.7, "N": 0.0}}}, "values": {"migration barrier, eV": {"r²SCAN": 2.64, "PBEsol": 2.6, "RPBE": 2.54, "optB86b-vdW": 2.61}, "solution energy, eV": {"r²SCAN": 11.75, "PBEsol": 11.22, "RPBE": 11.15, "optB86b-vdW": 11.13}, "highest saddle over the guest's own element, eV": {"r²SCAN": 14.39, "PBEsol": 13.82, "RPBE": 13.69, "optB86b-vdW": 13.74}, "directions": "That barrier is for travel along [0 0 1] or any equivalent.", "migration barrier in all three dimensions, eV": {"r²SCAN": 2.88, "PBEsol": 3.01, "RPBE": 2.66, "optB86b-vdW": 2.9}, "with the guest never resting on a host atom's site": {"lowest such form over the lowest of all, eV": {"r²SCAN": 0.14, "PBEsol": 0.13, "RPBE": 0.09, "optB86b-vdW": 0.09}, "migration barrier from that form, eV": {"r²SCAN": 2.5, "PBEsol": 2.47, "RPBE": 2.46, "optB86b-vdW": 2.52}}, "agreement": "r²SCAN, PBEsol, RPBE and optB86b-vdW put the migration barrier from 2.54 to 2.64 eV, a spread of 4% of r²SCAN's value."}, "rates": {"about": "Each is log₁₀ of a rate in s⁻¹, as ν exp(−E/kT) with that functional's energy. ν is 3 THz, the frequency in a sine-shaped well of the limiting hop's r²SCAN height, length and mass. That leaves out the entropy and the number of equivalent hops, which can add two or more decades, and an error of 0.1 eV is 0.75 decades at 400 °C.", "one interstitial's passages over the highest saddle": {"100 °C": {"r²SCAN": -23.2, "PBEsol": -22.6, "RPBE": -21.8, "optB86b-vdW": -22.8}, "400 °C": {"r²SCAN": -7.3, "PBEsol": -7.0, "RPBE": -6.5, "optB86b-vdW": -7.1}, "800 °C": {"r²SCAN": 0.1, "PBEsol": 0.3, "RPBE": 0.5, "optB86b-vdW": 0.2}}}, "the lowest form, in r²SCAN": {"form": "The guest is on a site of N, 0.51 Å from its centre. Empty or shared site: Ta (1.6 Å from the guest). An atom of N (2.1 Å from the guest) lies off the sites, 2.03 Å from an atom of Ta. An atom of Ta (2.4 Å from the guest) lies off the sites, 2.02 Å from an atom of N.", "guest's nearest atoms' distances, Å": {"N": [2.14, 2.76], "Ta": [2.41, 2.44, 2.5, 2.61, 2.61]}, "guest's Bader charge, e": -0.5, "guest's Bader volume, Å³": 16.3, "guest's moment, μB": 0.0, "relaxation volume, Å³": 23.4, "atoms around the guest (x y z from it, Å)": "N -0.45 -1.41 -1.54; Ta 1.08 -2.12 -0.40; Ta 0.91 1.84 1.32; Ta -2.12 0.10 1.33; Ta 0.87 1.75 -1.73; Ta -1.99 0.08 -1.69; N -0.30 0.42 2.72; N 2.41 1.41 -0.21; N -2.53 -1.42 -0.16; Ta 0.72 -1.37 2.65; N 0.24 3.18 -0.22; N -0.23 0.45 -3.16; N -2.95 1.33 -0.22; N 2.98 -1.43 -0.22"}, "the highest saddle, in r²SCAN": {"on a hop in which": "the guest moves 1.79 Å and an atom of Ta moves 1.66 Å", "guest's nearest atoms' distances, Å": {"N": [2.0, 2.28, 2.39], "Ta": [2.29]}, "guest's Bader charge, e": 0.01, "guest's Bader volume, Å³": 15.0, "guest's moment, μB": 0.0, "relaxation volume, Å³": 24.0, "atoms around the guest (x y z from it, Å)": "N -1.51 1.31 0.00; N 1.46 1.75 0.00; Ta 0.13 -2.29 0.00; N 2.09 -1.16 0.00; Ta -0.17 2.16 1.51; Ta -0.17 2.16 -1.51; Ta 2.49 0.45 1.47; Ta 2.49 0.45 -1.47; Ta -0.16 -1.09 2.85; Ta -0.16 -1.09 -2.85; N -1.17 0.73 -2.89; N -1.17 0.73 2.89; Ta -2.81 0.48 -1.47; Ta -2.81 0.48 1.47; N -3.30 -1.05 0.00"}, "path": {"about": "Energies here are r²SCAN's with the quicker settings, over form A, which is the lowest with the final ones. These hops can be repeated without end, and each round advances the guest by 2.91 Å along [0 0 1] on average.", "forms": {"A": {"energy, eV": 0.0, "form": "The guest is on a site of N, 0.51 Å from its centre. Empty or shared site: Ta (1.6 Å from the guest). An atom of N (2.1 Å from the guest) lies off the sites, 2.03 Å from an atom of Ta. An atom of Ta (2.4 Å from the guest) lies off the sites, 2.02 Å from an atom of N."}, "B": {"energy, eV": 0.13, "form": "The guest is on a site of N, 0.65 Å from its centre. Empty or shared site: Ta (1.5 Å from the guest). An atom of Ta (2.4 Å from the guest) lies off the sites, 2.02 Å from an atom of N. An atom of N (2.9 Å from the guest) lies off the sites, 2.01 Å from an atom of Ta."}, "C": {"energy, eV": 1.1, "form": "The guest lies off the sites, 1.13 Å from the nearest. Empty or shared site: Ta (1.1 Å from the guest). An atom of Ta (2.4 Å from the guest) lies off the sites, 2.06 Å from an atom of N."}, "D": {"energy, eV": 1.14, "form": "The guest lies off the sites, 1.02 Å from the nearest. Empty or shared site: Ta (1.0 Å from the guest). An atom of Ta (2.4 Å from the guest) lies off the sites, 2.16 Å from an atom of N."}}, "hops": [{"from": "B", "to": "C", "in which": "an atom of N moves 1.91 Å, the guest moves 1.35 Å and an atom of Ta moves 1.23 Å", "top, eV": 2.53}, {"from": "C", "to": "D", "in which": "the guest moves 1.1 Å, an atom of Ta moves 1.08 Å and an atom of Ta moves 1.0 Å", "top, eV": 2.01}, {"from": "D", "to": "C", "in which": "an atom of Ta moves 1.4 Å", "top, eV": 1.41}, {"from": "C", "to": "C", "in which": "the guest moves 1.79 Å and an atom of Ta moves 1.66 Å", "top, eV": 2.69}, {"from": "C", "to": "B", "in which": "an atom of N moves 1.91 Å, the guest moves 1.35 Å and an atom of Ta moves 1.23 Å", "top, eV": 2.53}]}, "run_times": ["r²SCAN relaxation of the perfect supercell, in our DFT code (270 atoms): 568 s on 16 vCPUs (AMD EPYC).", "r²SCAN single points at the full cutoff, on the fine mesh with a search for lower electronic states, and on the coarse mesh, in our DFT code (270 atoms): 63 s on one H200.", "single points in PBEsol, RPBE, optB86b-vdW, in our DFT code (270 atoms): 1,193 s on 8 vCPUs (AMD EPYC).", "relaxations of a reference crystal or molecule in each functional, in our DFT code, 8 runs (1 to 6 atoms): 5 to 84 s each on 8 vCPUs (AMD EPYC, Intel Xeon).", "a search for forms and paths with the learned potential PET-OMat-S 1.0, which only proposes structures, 2 runs (271 atoms): 2,656 to 3,591 s each on 8 vCPUs (AMD EPYC, Intel Xeon).", "a stretch of the search for the lowest path, which is many r²SCAN relaxations and elastic bands, in our DFT code, 2 runs (271 atoms): 97 to 2,754 s each on one H100.", "r²SCAN single points at the full cutoff, on the fine mesh with a search for lower electronic states, and on the coarse mesh, in our DFT code, 7 runs (271 atoms): 80 to 143 s each on one H100.", "single points in PBEsol, RPBE, optB86b-vdW, in our DFT code (271 atoms): 157 s on one H100."]}